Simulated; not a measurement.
{"series": "incorporation of an adatom, as the strain changes (dopant: Ga; crystal: Si; face: (001)-2×1; cover: none)", "what_changes": "the strain", "about": "These values are gathered from the members' own records, and the series may have further members that aren't given here. A pair of members is compared in the methods that have both. The methods disagree on it if two put it in opposite orders, each by more than any stated margin, and it's otherwise too close to tell if one is within that margin. Signs are counted likewise. A percentage is null where the mean size is within the margin. Agreement between methods doesn't show that they're right.", "quantities": [{"quantity": "the incorporation energy, in eV", "methods_and_checks": ["Plane-wave PAW DFT on slabs in the DFT code, with no zero-point terms. A learned potential proposed the structures, r²SCAN+rVV10 converged them, and any other method is a single point on those. This sort of energy hasn't been checked against measurements. RPBE has no dispersion term, so can put a state that dispersion binds, as it does a large adsorbed molecule, far too high. The methods' agreement is therefore also counted without it."], "members": [{"member": "strained by −3.0% in its plane", "r²SCAN+rVV10": 0.17, "HSE06-D3(BJ)": 0.23, "rev-vdW-DF2": 0.36, "RPBE": 0.43}, {"member": "strained by −1.5% in its plane", "r²SCAN+rVV10": 0.11, "HSE06-D3(BJ)": 0.17, "rev-vdW-DF2": 0.31, "RPBE": 0.37}, {"member": "none", "r²SCAN+rVV10": 0.05, "HSE06-D3(BJ)": 0.11, "rev-vdW-DF2": 0.25, "RPBE": 0.3}, {"member": "strained by +1.5% in its plane", "r²SCAN+rVV10": -0.01, "HSE06-D3(BJ)": 0.05, "rev-vdW-DF2": 0.2, "RPBE": 0.24}, {"member": "strained by +3.0% in its plane", "note": "Its own record lists a doubt. In one of its states a bare dimer is flat, and the methods disagree on what that costs. The program warned of one of its states in RPBE.", "r²SCAN+rVV10": -0.08, "HSE06-D3(BJ)": 0.03, "rev-vdW-DF2": 0.33, "RPBE": 0.32}], "agreement": {"margin": 0.03, "all methods but RPBE": {"on_each_member's_sign": {"agree": 3, "disagree": 1, "too_close_to_tell": 1}, "on_each_pair's_order": {"agree": 6, "disagree": 2, "too_close_to_tell": 2}}, "all methods": {"on_each_member's_sign": {"agree": 3, "disagree": 1, "too_close_to_tell": 1}, "on_each_pair's_order": {"agree": 6, "disagree": 2, "too_close_to_tell": 2}}, "HSE06-D3(BJ) against r²SCAN+rVV10": {"on_each_member's_sign": {"agree": 3, "disagree": 0, "too_close_to_tell": 2}, "on_each_pair's_order": {"agree": 9, "disagree": 0, "too_close_to_tell": 1}, "mean_difference": 0.07, "mean_absolute_difference_as_percent_of_the_mean_size": 83.3, "mean_absolute_difference_in_changes_between_members_as_percent_of_their_mean_size": 16.1}, "rev-vdW-DF2 against r²SCAN+rVV10": {"on_each_member's_sign": {"agree": 3, "disagree": 1, "too_close_to_tell": 1}, "on_each_pair's_order": {"agree": 6, "disagree": 2, "too_close_to_tell": 2}, "mean_difference": 0.242, "mean_absolute_difference_as_percent_of_the_mean_size": 288.1, "mean_absolute_difference_in_changes_between_members_as_percent_of_their_mean_size": 72.6}, "RPBE against r²SCAN+rVV10": {"on_each_member's_sign": {"agree": 3, "disagree": 1, "too_close_to_tell": 1}, "on_each_pair's_order": {"agree": 8, "disagree": 1, "too_close_to_tell": 1}, "mean_difference": 0.284, "mean_absolute_difference_as_percent_of_the_mean_size": 338.1, "mean_absolute_difference_in_changes_between_members_as_percent_of_their_mean_size": 50.0}}}]}